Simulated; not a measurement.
{"series": "The 180° wall on (11-20), the armchair inversion boundary, in bulk LiI that is strained across its polar axis", "what_changes": "the biaxial strain", "about": "These values are gathered from the members' own records, and the series may have further members that aren't given here. A pair of members is compared in the methods that have both. The methods disagree on it if two put it in opposite orders, each by more than any stated margin, and it's otherwise too close to tell if one is within that margin. Signs are counted likewise. A percentage is null where the mean size is within the margin. Agreement between methods doesn't show that they're right.", "quantities": [{"quantity": "the wall's energy, in mJ/m²", "methods_and_checks": ["Plane-wave PAW DFT at 0 K in the DFT code. r²SCAN+rVV10, r²SCAN and PBEsol each have their own structures, and the LDA and HSE06 are single points on the first's, scaled to their own lattices. No directly measured wall energy was found to check these against."], "members": [{"member": "−3%", "r²SCAN+rVV10": 43.8, "r²SCAN": 36.6, "PBEsol": 36.4, "LDA": 45.9, "HSE06": 33.8}, {"member": "0%", "r²SCAN+rVV10": 32.7, "r²SCAN": 27.1, "PBEsol": 26.8, "LDA": 34.4, "HSE06": 24.8}, {"member": "+3%", "r²SCAN+rVV10": 22.9, "r²SCAN": 19.0, "PBEsol": 18.3, "LDA": 23.8, "HSE06": 17.4}], "agreement": {"margin": 2.0, "all methods": {"on_each_member's_sign": {"agree": 3, "disagree": 0}, "on_each_pair's_order": {"agree": 3, "disagree": 0}}, "r²SCAN against r²SCAN+rVV10": {"on_each_member's_sign": {"agree": 3, "disagree": 0}, "on_each_pair's_order": {"agree": 3, "disagree": 0}, "mean_difference": -5.57, "mean_absolute_difference_as_percent_of_the_mean_size": 16.8, "mean_absolute_difference_in_changes_between_members_as_percent_of_their_mean_size": 15.8}, "PBEsol against r²SCAN+rVV10": {"on_each_member's_sign": {"agree": 3, "disagree": 0}, "on_each_pair's_order": {"agree": 3, "disagree": 0}, "mean_difference": -5.97, "mean_absolute_difference_as_percent_of_the_mean_size": 18.0, "mean_absolute_difference_in_changes_between_members_as_percent_of_their_mean_size": 13.4}, "LDA against r²SCAN+rVV10": {"on_each_member's_sign": {"agree": 3, "disagree": 0}, "on_each_pair's_order": {"agree": 3, "disagree": 0}, "mean_difference": 1.57, "mean_absolute_difference_as_percent_of_the_mean_size": 4.7, "mean_absolute_difference_in_changes_between_members_as_percent_of_their_mean_size": 5.7}, "HSE06 against r²SCAN+rVV10": {"on_each_member's_sign": {"agree": 3, "disagree": 0}, "on_each_pair's_order": {"agree": 3, "disagree": 0}, "mean_difference": -7.8, "mean_absolute_difference_as_percent_of_the_mean_size": 23.5, "mean_absolute_difference_in_changes_between_members_as_percent_of_their_mean_size": 21.5}}}, {"quantity": "the barrier to one step of the whole wall, in mJ/m²", "methods_and_checks": ["Plane-wave PAW DFT at 0 K in the DFT code. r²SCAN+rVV10, r²SCAN and PBEsol each have their own structures, and the LDA and HSE06 are single points on the first's, scaled to their own lattices. These barriers are for a periodic cell, and none has been checked against a measurement. In AlN eight defects' effects on one changed by 100% of their mean size, on average, in a cell of twice the area."], "members": [{"member": "−3%", "r²SCAN+rVV10": 44.2, "r²SCAN": 39.8, "PBEsol": 41.4, "LDA": 49.3, "HSE06": 37.2}, {"member": "0%", "r²SCAN+rVV10": 31.9, "r²SCAN": 29.5, "PBEsol": 29.9, "LDA": 35.0, "HSE06": 27.8}, {"member": "+3%", "r²SCAN+rVV10": 22.1, "r²SCAN": 21.5, "PBEsol": 20.2, "LDA": 22.9, "HSE06": 20.8}], "agreement": {"margin": 2.0, "all methods": {"on_each_member's_sign": {"agree": 3, "disagree": 0}, "on_each_pair's_order": {"agree": 3, "disagree": 0}}, "r²SCAN against r²SCAN+rVV10": {"on_each_member's_sign": {"agree": 3, "disagree": 0}, "on_each_pair's_order": {"agree": 3, "disagree": 0}, "mean_difference": -2.47, "mean_absolute_difference_as_percent_of_the_mean_size": 7.5, "mean_absolute_difference_in_changes_between_members_as_percent_of_their_mean_size": 17.2}, "PBEsol against r²SCAN+rVV10": {"on_each_member's_sign": {"agree": 3, "disagree": 0}, "on_each_pair's_order": {"agree": 3, "disagree": 0}, "mean_difference": -2.23, "mean_absolute_difference_as_percent_of_the_mean_size": 6.8, "mean_absolute_difference_in_changes_between_members_as_percent_of_their_mean_size": 4.1}, "LDA against r²SCAN+rVV10": {"on_each_member's_sign": {"agree": 3, "disagree": 0}, "on_each_pair's_order": {"agree": 3, "disagree": 0}, "mean_difference": 3.0, "mean_absolute_difference_as_percent_of_the_mean_size": 9.2, "mean_absolute_difference_in_changes_between_members_as_percent_of_their_mean_size": 19.5}, "HSE06 against r²SCAN+rVV10": {"on_each_member's_sign": {"agree": 3, "disagree": 0}, "on_each_pair's_order": {"agree": 3, "disagree": 0}, "mean_difference": -4.13, "mean_absolute_difference_as_percent_of_the_mean_size": 12.6, "mean_absolute_difference_in_changes_between_members_as_percent_of_their_mean_size": 25.8}}}]}